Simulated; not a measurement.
{"property": "cleavage with guests", "host": "Cu", "host_structure": "fcc", "plane": "(1 0 0)", "guest": "In on Cu sites", "coverage": "3.92 per nm², which is 1 in 4 of the plane's own cells", "series": ["The cleavage of fcc Cu on (1 0 0), with guests on Cu sites, 1 in 4 cells", "The cleavage of fcc Cu on (1 0 0), with In on Cu sites"], "definition": "The guests lie in an ordered sheet at the cut. The work of separation is the energy to part the crystal at a cut, per unit area, and so is the sum of the two new faces' energies. The rigid one moves the two sides apart with no atom relaxed, and the traction is its slope with the opening. The relaxed work's change for each guest is the guest's energy on the new face less that in the crystal, which is the segregation energy in Rice and Wang's theory of embrittlement. A negative one weakens the crystal. The number of guests is fixed, as in a fast fracture, and every cell is neutral. The relaxed work takes them from their lowest form in the crystal to their lowest on a face, and the rigid one parts the crystal as it has relaxed around them. The rigid values are those of one cut. The cut one layer further along, or one that leaves the guests on the other half, can be weaker. Other defects of the same atoms in the crystal, such as an interstitial guest beside a vacancy, weren't searched, and may be lower. The z axis is the plane's normal, so a slab's upper face is (1 0 0).", "method": "r²SCAN in VASP 6.6.1 (a patched build), on 32 sites that are 14.3 Å thick, in a cell of 5.05 × 5.05 Å, with about 12.5 Å of vacuum once they're apart. The learned potential PET-MAD ranked the plane's cuts, of which r²SCAN's lowest was taken, and searched the clean faces for a reconstruction in this cell. It then relaxed the guest from the faces' outermost Cu sites, and from each sort of Cu site in the crystal, in 22 relaxations. r²SCAN relaxed the lowest forms, and every value and structure here is DFT's. In the crystal the plane's lattice and the cell's lean were held, and its height relaxed on the coarser mesh, so the traction at no opening isn't quite zero. The guest was given no moment of its own in its relaxations. Proposed forms in which a layer peels off, or a whole dense plane of a clean face slides onto other sites, were left out, since in a metastable crystal they begin another phase. The slab's middle, with 8 of its atoms, was held as in the crystal. The rest was relaxed on 36 k-points, and the energy is on 121 k-points, with Methfessel–Paxton smearing of 0.3 eV and, where its faces differ, a dipole correction. A relaxation had that only if the slab has a gap and its two vacuum levels differ by over 1 eV. The closed cell has the same points in the plane, and its cut was opened by lengthening its third vector, with fewer points along that as it opens, which can move the curve's tail by up to 3% of the work. All values are from plane waves to 600 eV and the PAW datasets Cu_GW and In_d_GW. Stresses were corrected for the basis's Pulay stress. The clean cells were run without spin. PBEsol, RPBE and r²SCAN+rVV10 repeated the key energies, and the traction at r²SCAN's peak, as single points on its structures, strained to their own lattices, but for r²SCAN+rVV10, which is on r²SCAN's. The other functionals had the starting moments of r²SCAN's magnetic states, and tried no others. Bader's charges are from critic2. Neighbours are listed out to 3.08 Å, or to 1.22 times the nearest one's distance if that is more, and gaps are those on the k-mesh. There is no spin–orbit coupling, zero-point motion or temperature.", "known_errors": "On the cases calculated so far, the main method missed its check against published measurements, most of them taken from abstracts or at second hand: against solutes' measured enthalpies of segregation to elements' surfaces, the sign was right in 63 of 69. The size was off by 85% (0.33 eV) at the median of 30, and typically 1.7 times the measured one, and the order was right in 87% of the pairs whose measurements differ by over 30%. In a few tests, a finer k-mesh, a thicker slab or single points in a second code, our DFT code, moved a guest's change in the relaxed work by about 0.01 eV, or under 1% of its cell's work. A harder search of 9 random cases moved none by over 0.01 eV. Those forms are included, but a face, or a guest on a site, may have a lower one too. The changes in the rigid work and the traction depend far more on the guest's form, and on how it lies to the cut: with N in AlN, two equally low forms give the first as 0.0 and −1.0 eV. ", "change_in_the_relaxed_work_eV_per_guest": {"r2SCAN": -1.25, "PBEsol": -1.21, "RPBE": -1.01, "r2SCAN+rVV10": -1.29}, "agreement_on_that_change": "The methods agree on the sign. They span 0.28 eV, or 24% of their mean size.", "change_in_the_relaxed_work_percent": {"r2SCAN": -22.5, "PBEsol": -20.9, "RPBE": -24.0, "r2SCAN+rVV10": -19.9}, "change_in_the_rigid_work_eV_per_guest": {"r2SCAN": -0.89, "PBEsol": -0.86, "RPBE": -0.69, "r2SCAN+rVV10": -0.92}, "change_in_the_peak_traction_percent": {"r2SCAN": -15.0, "PBEsol": -14.9, "RPBE": -15.1, "r2SCAN+rVV10": -14.1}, "agreement_on_the_traction's_change": "The methods agree on the sign. They span 1 percentage points, or 7% of their mean size.", "relaxed_work_of_separation_J_per_m2": {"with_guests": {"r2SCAN": 2.7, "PBEsol": 2.88, "RPBE": 1.891, "r2SCAN+rVV10": 3.26}, "clean": {"r2SCAN": 3.48, "PBEsol": 3.64, "RPBE": 2.49, "r2SCAN+rVV10": 4.07}}, "peak_traction_GPa": {"with_guests": {"r2SCAN": 20.0, "PBEsol": 21.2, "RPBE": 15.5, "r2SCAN+rVV10": 21.7}, "clean": {"r2SCAN": 23.5, "PBEsol": 24.9, "RPBE": 18.2, "r2SCAN+rVV10": 25.2}}, "cut": {"bonds_broken_in_the_cell": "16 Cu–Cu of 2.53 Å", "outermost_atoms": "4 Cu on both faces", "gap_between_its_atomic_planes_ang": 1.79}, "perfect_crystal_r2SCAN": {"space_group": "Fm-3m (225)", "conventional_cell_to_which_the_indices_refer": {"a_ang": 3.573}, "atoms": [{"element": "Cu", "neighbours_ang": "12 Cu at 2.527", "bader_charge_e": 0.0}]}, "guest_in_the_crystal_r2SCAN": {"distance_from_the_cut's_middle_ang": 0.97, "neighbours_ang": "4 Cu at 2.527, 8 Cu at 2.658", "bader_charge_e": 0.42, "expansion_along_the_normal_on_the_coarser_mesh_ang": 0.33, "that_on_the_finer_mesh_estimated_from_its_remaining_stress_ang": 0.31, "starts_on_the_coarser_mesh": [{"start": "one of the search's", "ended": "as the one given"}], "structure": {"cell_ang": [[5.053, 0.0, 0.0], [0.0, 5.053, 0.0], [0.0, 0.0, 14.624]], "atoms_ang": ["Cu 1.290 1.290 1.019", "Cu 2.527 2.527 2.835", "Cu 3.792 3.792 4.607", "Cu 5.053 5.053 6.398", "Cu 6.314 6.314 8.189", "Cu 7.580 7.580 9.962", "Cu 8.817 8.817 11.778", "Cu 1.290 3.763 1.019", "Cu 2.527 5.053 2.813", "Cu 3.792 6.314 4.607", "Cu 5.053 7.580 6.398", "Cu 6.314 8.846 8.189", "Cu 7.580 10.107 9.984", "Cu 8.817 11.397 11.778", "Cu 10.107 12.634 13.710", "Cu 3.763 1.290 1.019", "Cu 5.053 2.527 2.813", "Cu 6.314 3.792 4.607", "Cu 7.580 5.053 6.398", "Cu 8.846 6.314 8.189", "Cu 10.107 7.580 9.984", "Cu 11.397 8.817 11.778", "Cu 12.634 10.107 13.710", "Cu 3.763 3.763 1.019", "Cu 5.053 5.053 2.801", "Cu 6.314 6.314 4.607", "Cu 7.580 7.580 6.398", "Cu 8.846 8.846 8.189", "Cu 10.107 10.107 9.995", "Cu 11.397 11.397 11.778", "Cu 12.634 12.634 13.710", "In 10.107 10.107 13.710"]}}, "guest_on_a_face_r2SCAN": {"face": "upper", "height_over_the_host's_outermost_atom_ang": 0.54, "neighbours_ang": "4 Cu at 2.588, 2 Cu at 2.912, 2 Cu at 2.933", "bader_charge_e": 0.33, "work_function_eV": {"upper_face": 4.43, "lower_face": 4.53}, "starts_on_the_coarser_mesh": [{"start": "one of the search's", "ended": "as the one given"}], "structure": {"cell_ang": [[5.053, 0.0, 0.0], [0.0, 5.053, 0.0], [0.0, 0.0, 25.0]], "atoms_ang": ["Cu 1.264 1.263 6.293", "Cu 2.527 2.527 8.022", "Cu 3.789 3.789 9.819", "Cu 5.053 5.053 11.610", "Cu 6.317 6.317 13.397", "Cu 7.580 7.580 15.169", "Cu 8.841 8.841 16.962", "Cu 1.264 3.789 6.294", "Cu 2.527 5.053 8.022", "Cu 3.789 6.317 9.819", "Cu 5.053 7.580 11.610", "Cu 6.317 8.844 13.397", "Cu 7.580 10.108 15.188", "Cu 8.842 11.372 16.967", "Cu 10.107 12.650 18.714", "Cu 3.790 1.263 6.293", "Cu 5.053 2.526 8.022", "Cu 6.318 3.789 9.819", "Cu 7.580 5.053 11.610", "Cu 8.844 6.317 13.397", "Cu 10.107 7.579 15.188", "Cu 11.373 8.841 16.962", "Cu 12.634 10.095 18.714", "Cu 3.790 3.789 6.294", "Cu 5.053 5.053 8.023", "Cu 6.318 6.317 9.819", "Cu 7.580 7.580 11.610", "Cu 8.844 8.844 13.397", "Cu 10.107 10.107 15.195", "Cu 11.372 11.372 16.967", "Cu 12.634 12.624 18.732", "In 10.107 10.125 19.275"]}}, "clean_slab_r2SCAN": {"work_function_eV": 4.56, "largest_move_from_the_crystal's_sites_ang": 0.03}, "rigid_opening_with_guests_r2SCAN": {"columns": ["opening_ang", "energy_J_per_m2", "traction_GPa"], "rows": ["0 | 0.0 | 0.6", "0.25 | 0.231 | 15.4", "0.45 | 0.591 | 19.6", "0.55 | 0.788 | 20.0", "0.65 | 0.987 | 19.6", "0.9 | 1.45 | 17.3", "1.4 | 2.133 | 10.5", "2.2 | 2.67 | 3.92", "apart | 2.957 | –"]}, "rigid_opening_clean_r2SCAN": {"columns": ["opening_ang", "energy_J_per_m2", "traction_GPa"], "rows": ["0 | 0.0 | 0.1", "0.25 | 0.249 | 17.7", "0.45 | 0.664 | 22.7", "0.58 | 0.967 | 23.5", "0.65 | 1.13 | 23.3", "0.9 | 1.684 | 20.7", "1.4 | 2.515 | 12.8", "2.2 | 3.167 | 4.8", "apart | 3.513 | –"]}, "run_times": ["r²SCAN relaxation of the crystal, in VASP (1 atoms): 227 s on 16 vCPUs (AMD EPYC).", "a search of cuts and their faces on the learned potential PET-MAD (8 atoms): 60 s on 16 vCPUs (AMD EPYC).", "r²SCAN relaxation of a slab, in VASP (8 atoms): 139 s on 16 vCPUs (AMD EPYC).", "r²SCAN relaxation of a slab, from a shake, in VASP (8 atoms): 301 s on 16 vCPUs (AMD EPYC).", "a search of faces in a wider cell on the learned potential PET-MAD (32 atoms): 388 s on 16 vCPUs (AMD EPYC).", "r²SCAN relaxation of a slab, in VASP, 2 runs (32 atoms): 755 to 767 s each on 32 vCPUs (AMD EPYC, Intel Xeon).", "r²SCAN relaxation of a slab, from a shake, in VASP (32 atoms): 2,096 s on 32 vCPUs (AMD EPYC).", "a search of a guest's sites on the learned potential PET-MAD (32 atoms): 105 s on 16 vCPUs (AMD EPYC).", "r²SCAN single point of the closed cell, in VASP, 3 runs (32 atoms): 682 to 925 s each on 32 vCPUs (AMD EPYC).", "r²SCAN single point of a slab, in VASP, 4 runs (32 atoms): 613 to 1,868 s each on 32 vCPUs (AMD EPYC).", "r²SCAN single point of a partly opened cut, in VASP, 14 runs (32 atoms): 423 to 800 s each on 32 vCPUs (AMD EPYC, Intel Xeon).", "PBEsol relaxation of the crystal, in VASP (1 atoms): 38 s on 16 vCPUs (AMD EPYC).", "PBEsol single point of the closed cell, in VASP, 2 runs (32 atoms): 482 to 818 s each on 32 vCPUs (AMD EPYC).", "PBEsol single point of a slab, in VASP, 4 runs (32 atoms): 492 to 1,058 s each on 32 vCPUs (AMD EPYC, Intel Xeon).", "PBEsol single point of a partly opened cut, in VASP, 2 runs (32 atoms): 392 to 432 s each on 32 vCPUs (AMD EPYC, Intel Xeon).", "RPBE relaxation of the crystal, in VASP (1 atoms): 43 s on 16 vCPUs (AMD EPYC).", "RPBE single point of the closed cell, in VASP, 2 runs (32 atoms): 410 to 822 s each on 32 vCPUs (AMD EPYC).", "RPBE single point of a slab, in VASP, 4 runs (32 atoms): 506 to 957 s each on 32 vCPUs (AMD EPYC, Intel Xeon).", "RPBE single point of a partly opened cut, in VASP, 2 runs (32 atoms): 307 to 797 s each on 32 vCPUs (AMD EPYC, Intel Xeon).", "r²SCAN+rVV10 single point of the closed cell, in VASP, 2 runs (32 atoms): 820 to 829 s each on 32 vCPUs (AMD EPYC).", "r²SCAN+rVV10 single point of a slab, in VASP, 4 runs (32 atoms): 971 to 1,321 s each on 32 vCPUs (AMD EPYC, Intel Xeon).", "r²SCAN+rVV10 single point of a partly opened cut, in VASP, 2 runs (32 atoms): 818 to 972 s each on 32 vCPUs (AMD EPYC).", "r²SCAN relaxation of the crystal with its guest, in VASP (32 atoms): 1,517 s on 32 vCPUs (Intel Xeon)."]}